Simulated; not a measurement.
{"reaction": "Ni(Me-amd)2 + HCOOH → Ni(Me-amd)(HCOO) + HMe-amd", "what": "Protolysis in the gas: the HCOO of HCOOH takes the place of Me-amd on Ni, and that leaves with its H.", "abbreviations": {"HMe-amd": "N,N'-dimethylacetamidine, C4H10N2", "Me-amd": "N,N'-dimethylacetamidinate, C4H9N2", "HCOO": "formate"}, "about": "One reaction of two uncharged molecules in the gas. The first is a precursor for atomic layer or chemical vapour deposition, a fragment of one or the product of its earlier exchanges, and the other a co-reactant, etchant, by-product or radical that it may meet. Such reactions run where doses overlap, and are only analogues of those on a surface. The reaction was listed by rule, so the same pair may react faster in another way, and its molecules may never have been made. Each is taken as a monomer, though some, such as BH3 and many of Al's, dimerise. Formulas show which atoms are joined, and no multiple bonds.", "method": {"program": "PySCF 2.15.1, in Gaussian basis sets with density fitting. Elements beyond Kr have scalar-relativistic core potentials, and lighter ones no relativity.", "search": "The learned potential OrbMol-v2 searched each molecule's shapes, conformers and spins. It sought the path from random guesses with the bonds half made, and by drawing the free molecules together, and followed each saddle down on both sides. Isomers of one complex are taken to interconvert freely.", "structures": "The lowest few forms of each molecule and the lowest path's saddles were relaxed in ωB97X-D3(BJ), in def2-TZVP with def2-SVP on C and H. So were that path's intermediates, and the reactants' complex and the deepest one where the potential binds them by over 34 kJ/mol, in one whole spin. That functional also gave the harmonic vibrations (by finite differences), the dipoles, the Mayer bond orders and the Hirshfeld charges, whose free atoms are spherical, spin-restricted Hartree–Fock ones.", "energies": "Single points on those structures in def2-TZVPD, with no counterpoise correction. ωB97M-V is the main method, and each molecule has the spin that is lowest in it. Open shells are unrestricted, and so is a singlet saddle, pair's complex or molecule with a partly filled d shell, where ωB97X-D3(BJ) finds that lower. Those states were tested for stability only in that functional, from which the others start. The d⁰ molecules of Cr, Ru and Os were tested too, unless a doubt says otherwise, but are taken as open shells only where all four functionals prefer that by 8 kJ/mol or more, since exact exchange favours it. Other singlet molecules are restricted and untested. r²SCAN has no exact exchange, and usually puts barriers too low. Spin–orbit coupling is left out, but for the levels of free O, OH and halogen atoms, which are from separate first-order PBE0 runs in our DFT code.", "thermal_terms": "Ideal gases at 1 bar, of rigid rotors with unscaled harmonic vibrations, each in one conformer. The entropy of modes under about 100 cm⁻¹ is damped by Grimme's formula. All the methods share these terms.", "rates": "Transition-state theory from the free reactants over each saddle, with Eckart's tunnelling. That is in series with their meeting, as hard spheres 5 Å across, and with the products' parting, by detailed balance with such a meeting (or for a single product, with its falling apart at kT/h). They're forward rates, in the limit of high pressure, with any complex in a steady state. An error of 10 kJ/mol changes one eightfold at 300 °C. The shared entropies' error can be tenfold too, and isn't in the spread."}, "known_errors": ["Against measurements on small molecules, ωB97M-V missed three of our five marks. Its reaction enthalpies are off by 7 kJ/mol on average (8%) in 27 cases with no transition metal, which passed, and by 20 (24%) in 14 with one, which missed. Its 16 rates of abstraction are off threefold on average, which passed. Its 12 other rates are off twentyfold, and their changes between like cases by 106%, which missed. The worst are its only two of transition metals: Ti(NMe2)4 with NH3 is ten million times too slow, for no known reason, and Fe(CO)4 with H2, which changes spin, 20,000 times too fast. Its 20 activation energies are off by 7 kJ/mol (42%), which missed. In that order CCSD(T), which lacks that Ti case, is off by 6%, 16%, elevenfold, eightfold and 21%. Four more cases have no calculated rate. Nearly all the rates are of silanes and germanes, and none is of Mo, W, Ru, Rh or Ir, nor of an exchange between centres, a silylation, an addition to an oxo or a transfer of O.", "In 47 random cases with a rate, most of them small, a separate search from other random starts gave one over ten times higher in 1 (2%), by 300,000 times, and over ten times lower in 2.", "DFT refines only the potential's lowest saddle for a stage, unless that fails. "], "molecules": {"Ni(Me-amd)2": {"spin": "singlet", "other_spins_over_it_kJ_mol": {"triplet": {"ωB97M-V": 24.0, "PW6B95-D3(BJ)": 24.0, "PBE0-D3(BJ)": 18.0, "r²SCAN-D4": 35.5}}, "reacting_bonds": ["Ni–N 1.92 Å, order 0.61; summed over that group's 2 donor atoms, 1.21"], "charges_e": ["Ni +0.18"], "dipole_D": 0.03, "symmetry_number": 2}, "HCOOH": {"spin": "singlet", "reacting_bonds": ["H–O 0.97 Å, order 0.95"], "dipole_D": 1.52, "symmetry_number": 1}, "Ni(Me-amd)(HCOO)": {"spin": "singlet", "other_spins_over_it_kJ_mol": {"triplet": {"ωB97M-V": 4.3, "PW6B95-D3(BJ)": 9.0, "PBE0-D3(BJ)": 2.0, "r²SCAN-D4": 17.3}}, "reacting_bonds": ["Ni–O 1.97 Å, order 0.53; summed over that group's 2 donor atoms, 1.05"], "charges_e": ["Ni +0.28"], "dipole_D": 3.42, "symmetry_number": 1}, "HMe-amd": {"spin": "singlet", "reacting_bonds": ["H–N 1.00 Å, order 0.97"], "dipole_D": 2.53, "symmetry_number": 1}}, "reaction_enthalpy_at_298_K_kJ_mol": {"ωB97M-V": -16.1, "PW6B95-D3(BJ)": -17.2, "PBE0-D3(BJ)": -12.3, "r²SCAN-D4": -10.2, "range": "7.0 kJ/mol, 50% of their mean size", "signs": "agree"}, "of_which_zero_point_kJ_mol": 2.5, "reaction_entropy_at_298_K_J_mol_K": 20.8, "ωB97M-V_reaction_free_energy_at_1_bar_kJ_mol": {"100 °C": -24.8, "200 °C": -28.3, "300 °C": -32.1, "400 °C": -36.1}, "paths": [{"whole_spin": "singlet", "tries": 240, "path": "The lowest found. A lower one may exist.", "stages": [{"imaginary_mode_cm-1": "67i", "enthalpy_over_the_free_reactants_at_298_K_kJ_mol": {"ωB97M-V": -40.7, "PW6B95-D3(BJ)": -37.3, "PBE0-D3(BJ)": -46.6, "r²SCAN-D4": -36.1, "range": "10.5 kJ/mol, 26% of their mean size", "signs": "agree"}, "of_which_zero_point_kJ_mol": 3.2, "entropy_at_298_K_J_mol_K": -177.3, "parting": ["Ni–N 1.99 Å, order 0.44; summed over that group's 2 donor atoms, 0.66", "H–O 1.58 Å, order 0.26"], "forming": ["Ni–O 2.09 Å, order 0.34; summed over that group's 2 donor atoms, 0.38", "H–N 1.07 Å, order 0.77"], "charge_on_the_first_reactants_atoms_e": 0.33, "spin_on_them": 0.04, "structure_Å": "Ni 0.00 0.00 0.00; C -3.19 -0.10 1.58; H -3.55 -1.02 1.10; H -2.79 -0.37 2.57; H -4.05 0.58 1.74; N -2.12 0.51 0.82; C -2.33 0.95 -0.49; C -3.72 1.22 -0.99; H -3.73 1.56 -2.03; H -4.21 1.97 -0.35; H -4.31 0.29 -0.92; N -1.23 1.06 -1.14; C -1.09 1.60 -2.48; H -0.99 0.78 -3.21; H -1.92 2.25 -2.77; H -0.16 2.19 -2.51; C 2.13 -0.65 -2.29; H 2.61 -1.55 -2.73; H 1.51 -0.21 -3.08; H 2.94 0.08 -2.06; N 1.31 -0.96 -1.15; C 1.83 -1.47 -0.04; C 3.25 -1.93 0.10; H 3.36 -2.65 0.92; H 3.89 -1.06 0.32; H 3.61 -2.39 -0.83; N 0.95 -1.41 0.96; C 1.36 -1.55 2.34; H 1.81 -2.54 2.54; H 0.48 -1.46 2.99; H 2.08 -0.77 2.65; O 1.03 1.56 0.94; C 0.48 2.35 1.75; H 1.14 3.13 2.20; O -0.72 2.35 2.12; H -1.57 1.24 1.37"}], "lowest_complexes_found": [{"what": "the products' complex", "enthalpy_over_the_free_reactants_at_298_K_kJ_mol": {"ωB97M-V": -120.1, "PW6B95-D3(BJ)": -111.8, "PBE0-D3(BJ)": -116.7, "r²SCAN-D4": -126.4, "range": "14.6 kJ/mol, 12% of their mean size", "signs": "agree"}, "entropy_at_298_K_J_mol_K": -165.6, "parting": ["Ni–N 1.91 Å, order 0.55", "H–O 1.83 Å, order 0.13"], "forming": ["Ni–O 1.90 Å, order 0.53; summed over that group's 2 donor atoms, 0.58", "H–N 1.03 Å, order 0.92"], "charge_on_the_first_reactants_atoms_e": 0.28}, {"what": "the reactants' complex", "enthalpy_over_the_free_reactants_at_298_K_kJ_mol": {"ωB97M-V": -55.7, "PW6B95-D3(BJ)": -49.5, "PBE0-D3(BJ)": -55.0, "r²SCAN-D4": -58.7, "range": "9.2 kJ/mol, 17% of their mean size", "signs": "agree"}, "entropy_at_298_K_J_mol_K": -165.9, "parting": ["Ni–N 1.93 Å, order 0.54; summed over that group's 2 donor atoms, 1.07", "H–O 1.02 Å, order 0.89"], "forming": ["Ni–O 3.00 Å, order 0.00", "H–N 1.69 Å, order 0.08"], "charge_on_the_first_reactants_atoms_e": 0.09}]}], "rates": {"°C": [100, 200, 300, 400], "log10_rate_constant_cm3_per_molecule_and_s": {"ωB97M-V": [-10.1, -11.0, -11.6, -12.0], "PW6B95-D3(BJ)": [-10.5, -11.4, -11.9, -12.3], "PBE0-D3(BJ)": [-9.6, -10.4, -11.1, -11.6], "r²SCAN-D4": [-10.6, -11.5, -12.0, -12.4], "range": [1.0, 1.1, 0.9, 0.8]}, "ωB97M-V_log10_chance_per_collision": [-0.6, -1.6, -2.3, -2.7], "ωB97M-V_limited_at_300_°C_by": "a saddle", "ωB97M-V_tunnelling_factor_at_the_highest_saddle": [1.0, 1.0, 1.0, 1.0]}, "doubts": ["Some of these results are doubtful; see the notes after them."], "notes_on_the_results": {"doubts": ["Ni(Me-amd)(HCOO) mixes spins (⟨S²⟩ is 0.27 in ωB97M-V, for 0), so one determinant describes it poorly, and nothing was projected out.", "The singlet saddle mixes spins (⟨S²⟩ is 0.77 in ωB97M-V, for 0), so one determinant describes it poorly, and nothing was projected out.", "Its highest saddle lies below the free reactants in electronic energy, where transition-state theory overstates the rate. No barrier was sought on the way into the complex before it."]}, "run_times": ["search over shapes, conformers and spins, with the learned potential OrbMol-v2 (31 atoms): 342 s on 16 vCPUs (AMD EPYC).", "ωB97X-D3(BJ) relaxations and vibrations, and single points in four functionals, in PySCF (31 atoms): 16,177 s on 16 vCPUs (AMD EPYC).", "search over shapes, conformers and spins, with the learned potential OrbMol-v2, 3 runs (5 to 20 atoms): 21 to 152 s each on 4 vCPUs (AMD EPYC).", "ωB97X-D3(BJ) relaxations and vibrations, and single points in four functionals, in PySCF (5 atoms): 63 s on 4 vCPUs (AMD EPYC).", "ωB97X-D3(BJ) relaxations and vibrations, and single points in four functionals, in PySCF, 2 runs (16 to 20 atoms): 518 to 14,292 s each on 8 vCPUs (Intel Xeon).", "search for a reaction's path, with the learned potential OrbMol-v2, 2 runs (36 atoms): 3,229 to 3,634 s each on 16 vCPUs (AMD EPYC).", "ωB97X-D3(BJ) saddle search and vibrations, and single points in four functionals, in PySCF (36 atoms): 12,979 s on 32 vCPUs (AMD EPYC).", "ωB97X-D3(BJ) relaxation of a complex, its vibrations, and single points in four functionals, in PySCF, 2 runs (36 atoms): 9,207 to 10,553 s each on 32 vCPUs (AMD EPYC, Intel Xeon)."]}